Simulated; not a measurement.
{"formula": "VRh3In2", "space_group": "P4/mmm", "property": "magnetocrystalline anisotropy and orbital moments", "method": {"name": "r²SCAN with spin–orbit coupling, in the projected form, by second variation, summed by tetrahedra", "program": "dft", "known_error": "On 20 ferromagnetic metals in our tests, given their measured structures and orders, it had the measured easy direction for 16 and the anisotropy constant within a factor of two for 10, but another order can reverse its sign. r²SCAN has no unique form for spins that can tilt. On 60 random magnets with small cells, in the DFT code but with smearing, older PAW data and coarser k-meshes, the spin–orbit part in its multicollinear form, which we trust less, differed from the projected form's by a median of 21%, and had the other sign for 6. In the projected form, second variation came within 10% of self-consistent runs for 56 of the 58 of those that had both."}, "notes": ["The anisotropy is for 0 K, and includes the dipolar energy. We haven't tested the orbital moments against measurements.", "An element's sites are numbered as they come in the structure.", "The remaining notes are on the crystal's structure and ground state.", "r²SCAN can give a metal moments that are too large, or that the real one lacks, and can choose the wrong order."], "caution": "The crystal's structure or ground state is in some doubt; see the notes after the results.", "values": {"anisotropy_constant_MJ_per_m3": 0.081, "anisotropy_energy_meV_per_magnetic_atom": 0.047, "easy_axis": "c", "hard_axis": "a", "direction_is_clear_of_the_k_point_error": true, "orbital_moments_μB": {"spins along c": {"V": 0.013, "Rh2": -0.001}, "spins along b": {"V": 0.004, "Rh2": -0.01}}}, "structure": {"cell": {"a": 2.995, "c": 10.408}, "sites": [["V", "1a", 0, 0, 0], ["Rh", "1d", 0.5, 0.5, 0.5], ["Rh", "2h", 0.5, 0.5, 0.1466], ["In", "2g", 0, 0, 0.3273]], "relaxed_in": "r²SCAN", "starting_structure": "a guess, made by putting other elements into a known structure and scaling its cell"}, "ground_state": {"method": "r²SCAN", "program": "dft", "energy_above_hull_meV_per_atom": 35, "magnetic_order": "antiferromagnetic", "kind_of_order_is_decided_in_this_method": false}, "notes_on_the_results": {"notes": ["In the calculated order, spins are opposed in 1/4 of the V–V pairs at 3.00 Å and in half at 4.24 Å. The real crystal's pattern can be another.", "Spin–orbit coupling is added to the collinear state by second variation. In r²SCAN the spin moments within atomic spheres are V ±1.11; Rh2 ±0.06 and 0.00 μB.", "The easiest direction is c. Spins along b cost 0.047 meV per magnetic atom more, and along a, the hardest, 0.100. The barrier between the first two is K = 0.081 MJ/m³, to within about 0.025 from the k-points and how they are summed. The order has less symmetry than the crystal, and this is for the domain whose spins are reversed by the shortest step along b and kept by that along a.", "In meV per magnetic atom, the energy along b less that along c is made of +0.054 from spin–orbit coupling in second variation with smearing, −0.007 from removing the smearing and +0.001 from the dipolar fields between the atoms (without a sample's shape). Half the change in each element's spin–orbit energy is V −0.015, Rh +0.077, In −0.007. That splits what two elements cause together equally between them, and would add up to the first part if second order were exact.", "Orbital moments are means over a site's atoms, projected on orthogonalised (Löwdin) atomic orbitals, in second variation, and positive where parallel to the atom's spin.", "The dipolar part is summed over the spin density of the run without spin–orbit coupling. It leaves out each atom's field on itself, taking an atom to be all the points that lie nearest to it.", "In its projected form, r²SCAN sees the spin density only along the direction that is being tested, so a tilt of the spins away from that direction has no exchange field.", "The finest k-mesh has 864 points. The directions' energies are summed on it by tetrahedra, which have no smearing but converge more slowly with the k-mesh. The density, the spin and orbital moments and the elements' shares have a Gaussian smearing of 0.1 eV. The PAW data and the cutoff, of 495 eV, are the defaults of the DFT code.", "The remaining notes are on the crystal's structure and ground state.", "The crystal's relaxation moved far from the starting structure.", "In its magnetic order, a distortion strains the crystal by up to 0.2% and shifts atoms by up to 0.10 Å, which is averaged out in the structure that is given."]}, "run_times": {"this_property": ["r²SCAN single point (24 atoms, 108 k-points, spin-polarised): 62 s on 8 vCPUs (Intel Xeon).", "NumPy and SciPy, dipolar sum over the spin density: 15 s on 8 vCPUs (Intel Xeon).", "r²SCAN single point with force-theorem magnetic anisotropy, continued from the converged state (24 atoms, 108 k-points, 864-point k-mesh for the non-self-consistent bands, spin-polarised): 8.9 min on 8 vCPUs (Intel Xeon).", "Together these used 81 vCPU-minutes."]}}